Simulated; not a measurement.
{"title": "Ordered monolayers of R–COOH (R = biphenyl-4-yl) on bare AlN(10-10)", "method": "Plane-wave PAW DFT in VASP 6.6.1, at 0 K with no vibrations. rev-vdW-DF2 relaxed the structures, and r²SCAN+rVV10, optB88-vdW and BEEF-vdW are single points on those. The three vdW-DFs use VASP's recommended PAW datasets at 500 eV, and r²SCAN+rVV10 harder ones at 600 eV. The single points have real-space projectors, a dipole correction and on a metal a finer mesh of k-points than the relaxations. Smearing is Gaussian, of 0.15 eV on a metal and otherwise 0.03, and energies are extrapolated to none. At each density, rigid molecules with extended chains were packed from random starts, the learned potential PET-MAD-S with D3 relaxed and varied the best of those, and DFT relaxed the lowest few. The free molecule is the lowest of up to four conformers, with its chain extended. A second search on the potential began from the lowest arrangements of the heads and their protons that it had found with ethyl tails.", "known_errors": "This kind of calculation missed our marks against measured monolayers, each of which was compared at its measured density, or else at the one with the lowest energy per molecule. For 33 layers the change of work function was off by 0.5 to 0.6 eV (69 to 87%, by the functional), mostly too negative, which is about as poor as guessing one value. Only 8 of those were measured from a clean face, and there rev-vdW-DF2 was off by 0.4 eV (56%). The tilts of 22 were off by 23° (109%), mostly too large. The thicknesses of 13 were off by 18%, and the densities of 18 by 19%, both mostly too small. The energies are unchecked. A second, harder search of 55 random layers found a packing over 0.1 eV lower for 3 of them, by up to 0.3 eV (16%). It moved their changes of work function, which depend strongly on the packing, by about 0.14 eV (12%) on average, and by up to 1.6 eV. Finer k-points moved 16 layers' energies by at most 0.02 eV (0.3% on average). The layer is a perfect crystal with at most three molecules in its cell, on a flat face. So small a cell can space the heads unevenly, which overstates a layer's crowding. A real layer has disordered chains, domains and pinholes, and may rebuild the face, as thiolates do on Cu, Ag and Au by binding adatoms. The search started from the stated form of the head, with acidic protons free to move, so another form may be lower. No barrier to forming the layer, or to its falling apart, was calculated. The energies leave out the entropy that a gas loses on binding, and any solvent, so they don't by themselves say which density forms. ", "face": {"name": "bare AlN(10-10)", "made": "The slab was cut from the bulk crystal, with 4 bilayers and a bare, relaxed back. The lowest 2 are held. It keeps the lattice constants of r²SCAN+rVV10, and was relaxed again in each layer's own cell."}, "molecule": {"formula": "C₁₃H₁₀O₂", "smiles": "OC(=O)c1ccc(cc1)c1ccccc1", "R": "biphenyl-4-yl"}, "equation": "R–COOH → RCOO* + H*", "notation": "* marks what is on the face, and a negative energy is downhill from the clean face and the gas. The H* is on one of the face's anions. A tilt is from the face's normal, and the thickness runs from the clean face's highest atom to each molecule's highest, both other than H, and is averaged over the cell's molecules. The change of work function is that of the vacuum level over the face, against that under the slab. It leaves out band bending.", "layers": [{"molecules_per_nm²": 4.32, "area_per_molecule_Å²": 23.2, "molecules_in_the_cell": 2, "k_points": "2×3", "energy_of_the_equation_per_molecule_eV": {"rev-vdW-DF2": -4.7, "r²SCAN+rVV10": -4.98, "optB88-vdW": -5.12, "BEEF-vdW": -4.35}, "energy_per_area_in_rev-vdW-DF2_eV_per_nm²": -20.3, "change_of_work_function_eV": {"rev-vdW-DF2": -1.41, "r²SCAN+rVV10": -1.39, "optB88-vdW": -1.41, "BEEF-vdW": -1.28}, "tilt_of_each_tail_degrees": [24, 30], "thickness_Å": 10.2, "each_molecule's_bonds_to_the_face_Å": ["O–Al 1.85, O–Al 1.86", "O–Al 1.81"], "packings_relaxed_with_the_potential": 480, "DFT's_other_packings_above_it_eV_per_molecule": [0.09, 0.25]}, {"molecules_per_nm²": 3.24, "area_per_molecule_Å²": 30.9, "molecules_in_the_cell": 1, "k_points": "3×3", "energy_of_the_equation_per_molecule_eV": {"rev-vdW-DF2": -5.23, "r²SCAN+rVV10": -5.57, "optB88-vdW": -5.63, "BEEF-vdW": -4.9}, "energy_per_area_in_rev-vdW-DF2_eV_per_nm²": -16.9, "change_of_work_function_eV": {"rev-vdW-DF2": -1.82, "r²SCAN+rVV10": -1.84, "optB88-vdW": -1.83, "BEEF-vdW": -1.75}, "tilt_of_each_tail_degrees": [45], "thickness_Å": 8.3, "each_molecule's_bonds_to_the_face_Å": ["O–Al 1.86, O–Al 1.89"], "packings_relaxed_with_the_potential": 210, "DFT's_other_packings_above_it_eV_per_molecule": [0.04, 0.13]}, {"molecules_per_nm²": 2.59, "area_per_molecule_Å²": 38.6, "molecules_in_the_cell": 2, "k_points": "2×2", "energy_of_the_equation_per_molecule_eV": {"rev-vdW-DF2": -5.1, "r²SCAN+rVV10": -5.44, "optB88-vdW": -5.49, "BEEF-vdW": -4.74}, "energy_per_area_in_rev-vdW-DF2_eV_per_nm²": -13.2, "change_of_work_function_eV": {"rev-vdW-DF2": -1.47, "r²SCAN+rVV10": -1.48, "optB88-vdW": -1.48, "BEEF-vdW": -1.41}, "tilt_of_each_tail_degrees": [66, 52], "thickness_Å": 7.2, "each_molecule's_bonds_to_the_face_Å": ["O–Al 1.84, O–Al 1.92", "O–Al 1.87, O–Al 1.88"], "packings_relaxed_with_the_potential": 458, "DFT's_other_packings_above_it_eV_per_molecule": [0.0, 0.01]}], "between_the_densities": {"molecules_per_nm²_with_the_lowest_energy_per_molecule": {"rev-vdW-DF2": 3.24, "r²SCAN+rVV10": 3.24, "optB88-vdW": 3.24, "BEEF-vdW": 3.24}, "one_density_is_within_0.05_eV_of_the_lowest_in_every_method": true, "energy_of_each_added_molecule_eV": {"from 2.59 to 3.24 per nm²": {"rev-vdW-DF2": -5.7, "r²SCAN+rVV10": -6.1, "optB88-vdW": -6.2, "BEEF-vdW": -5.5}, "from 3.24 to 4.32 per nm²": {"rev-vdW-DF2": -3.1, "r²SCAN+rVV10": -3.2, "optB88-vdW": -3.6, "BEEF-vdW": -2.7}}, "note": "An added molecule's energy is a small difference between two layers, which magnifies their errors several times."}, "structure_of_one_layer": {"molecules_per_nm²": 4.32, "cell_Å": [[-7.818, 1.462, 0.0], [-0.395, -5.849, 0.0], [0.0, 0.0, 42.0]], "atoms_Å": ["Al -1.43 -0.61 1.20 held", "N -2.65 -4.92 1.00 held", "Al -1.56 -3.67 1.76 held", "N -2.45 -2.00 1.84 held", "Al -0.40 -5.83 3.68 held", "N -1.29 -4.17 3.64 held", "Al -0.20 -2.92 4.51 held", "N -1.09 -1.24 4.53 held", "Al -6.85 -3.64 6.34", "N -7.75 -1.97 6.34", "Al -1.58 -3.65 7.25", "N -2.45 -1.97 7.23", "Al -7.84 1.48 9.04", "N -1.30 -4.18 9.09", "Al -0.20 -2.93 9.95", "N -3.84 -2.68 9.88", "Al -6.91 -3.54 1.20 held", "N -7.73 -1.99 1.00 held", "Al -6.64 -0.75 1.76 held", "N -7.53 0.93 1.84 held", "Al -5.49 -2.90 3.68 held", "N -6.37 -1.24 3.64 held", "Al -5.28 0.00 4.51 held", "N -6.57 -4.17 4.53 held", "Al -4.11 -2.18 6.35", "N -5.01 -0.51 6.33", "Al -6.65 -0.73 7.25", "N -7.55 0.95 7.25", "Al -5.43 -2.90 9.06", "N -6.37 -1.24 9.08", "Al -5.22 -0.02 9.91", "N -1.09 -1.27 9.91", "Al -4.17 -2.07 1.20 held", "N -4.99 -0.53 1.00 held", "Al -3.90 0.72 1.76 held", "N -5.19 -3.46 1.84 held", "Al -2.75 -1.44 3.68 held", "N -3.64 0.22 3.64 held", "Al -2.94 -4.38 4.51 held", "N -3.83 -2.71 4.53 held", "Al -1.37 -0.72 6.34", "N -2.66 -4.89 6.33", "Al -4.31 -5.10 7.21", "N -5.22 -3.43 7.23", "Al -2.78 -1.47 9.05", "N -3.62 0.23 8.99", "Al -3.03 -4.29 9.89", "N -6.55 -4.21 9.90", "O -4.71 -0.17 11.67", "C -3.59 0.17 12.21", "O -2.68 0.87 11.62", "C -3.32 -0.27 13.59", "C -3.91 -1.44 14.08", "C -3.58 -1.90 15.35", "C -2.68 -1.19 16.18", "C -2.12 -0.00 15.67", "C -2.42 0.44 14.39", "C -2.32 -1.70 17.53", "C -2.82 -2.92 18.01", "C -2.51 -3.38 19.29", "C -1.67 -2.64 20.12", "C -1.15 -1.43 19.65", "C -1.47 -0.97 18.38", "H -4.60 -2.00 13.45", "H -4.05 -2.82 15.69", "H -1.41 0.58 16.26", "H -1.94 1.35 14.00", "H -3.48 -3.54 17.39", "H -2.92 -4.33 19.63", "H -1.42 -3.00 21.12", "H -0.48 -0.83 20.28", "H -1.05 -0.01 18.05", "O 0.09 -3.52 11.64", "C 0.01 -2.81 12.76", "O -0.31 -1.61 12.79", "C 0.36 -3.55 14.01", "C 0.20 -2.89 15.23", "C 0.53 -3.50 16.43", "C 1.07 -4.81 16.46", "C 1.22 -5.47 15.22", "C 0.86 -4.86 14.02", "C 1.45 -5.45 17.75", "C 1.25 -4.79 18.98", "C 1.61 -5.39 20.19", "C 2.18 -6.66 20.21", "C 2.39 -7.33 19.00", "C 2.04 -6.73 17.79", "H -0.20 -1.87 15.22", "H 0.38 -2.94 17.36", "H 1.62 -6.49 15.18", "H 0.96 -5.42 13.09", "H 0.79 -3.80 19.01", "H 1.44 -4.84 21.12", "H 2.46 -7.13 21.15", "H 2.84 -8.32 19.00", "H 2.24 -7.28 16.87", "H -1.19 -1.01 10.90", "H -6.71 -3.88 10.86"]}, "run_times": ["rev-vdW-DF2 relaxation of a molecule in VASP, with the learned potential PET-MAD-S choosing the steps, 2 runs (25 atoms): 323 to 347 s each on 32 vCPUs (AMD EPYC).", "single points of a molecule in VASP, in rev-vdW-DF2, optB88-vdW, BEEF-vdW (25 atoms): 504 s on 32 vCPUs (AMD EPYC).", "single points of a molecule in VASP, in r²SCAN+rVV10 (25 atoms): 459 s on 32 vCPUs (AMD EPYC).", "search over packings with the learned potential PET-MAD-S and D3, 12 runs (70 to 130 atoms): 606 to 2,035 s each on 32 vCPUs (AMD EPYC, Intel Xeon).", "rev-vdW-DF2 relaxation in VASP, with the learned potential PET-MAD-S choosing the steps, 12 runs (57 to 130 atoms): 256 to 1,579 s each on 32 vCPUs (AMD EPYC, Intel Xeon).", "rev-vdW-DF2 relaxation in VASP, with the learned potential PET-MAD-S choosing the steps, 6 runs (32 to 48 atoms): 195 to 612 s each on 16 vCPUs (AMD EPYC, Intel Xeon).", "single points in VASP, in rev-vdW-DF2, optB88-vdW, BEEF-vdW, 4 runs (57 to 130 atoms): 236 to 1,262 s each on 32 vCPUs (AMD EPYC, Intel Xeon).", "single points in VASP, in r²SCAN+rVV10, 6 runs (32 to 130 atoms): 278 to 1,471 s each on 32 vCPUs (AMD EPYC, Intel Xeon).", "single points in VASP, in rev-vdW-DF2, with spin, 3 runs (57 to 130 atoms): 210 to 624 s each on 32 vCPUs (AMD EPYC, Intel Xeon).", "single points in VASP, in rev-vdW-DF2, optB88-vdW, BEEF-vdW, 2 runs (32 to 48 atoms): 265 to 610 s each on 16 vCPUs (AMD EPYC).", "search over packings with the learned potential PET-MAD-S and D3, 6 runs (43 to 57 atoms): 218 to 482 s each on 16 vCPUs (AMD EPYC)."]}